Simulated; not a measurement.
{"formula": "SiAsTe3", "space_group": "R-3", "property": "effective masses", "method": {"name": "r²SCAN+rVV10 without spin–orbit coupling or phonons, as the bare bands' conductivity masses, averaged over each edge's carriers at 300 K", "program": "The DFT code and BoltzTraP2 26.3.1", "known_error": "In our tests against HSE06 with spin–orbit coupling, r²SCAN's mean masses were 8% off for the electrons of 12 semiconductors and 13% off for the holes of nine, which were mostly too light."}, "notes": ["A carrier's mass is the harmonic mean over directions.", "The distance to the next band is the least at one k-point, among the states within 0.1 eV of the edge.", "Spin–orbit coupling on its heavy atoms can change the masses markedly.", "Coordinates of k are in the reciprocal axes of the conventional cell.", "The remaining notes are on the crystal's structure and ground state.", "Without spin–orbit coupling, a narrow gap in r²SCAN+rVV10 of a compound of Sb, Te, Hg or Tl can be too wide as well as too narrow.", "With spin–orbit coupling a gap in r²SCAN+rVV10 is usually too narrow, so it needn't be nearer the real one than the gap without."], "structure": {"cell": {"a": 6.964, "c": 21.239}, "sites": [["Si", "6c", 0, 0, 0.0537], ["As", "6c", 0, 0, 0.3317], ["Te", "18f", 0.0026, 0.3488, 0.9128]], "relaxed_in": "r²SCAN+rVV10", "starting_structure": "a guess, made by putting other elements into another crystal's structure, and relaxing or resizing it with learned potentials"}, "values": {"electron_mass_mₑ": 0.19, "electron_masses_by_direction_mₑ": {"in the ab plane": 0.15, "along c": 0.38}, "electron_density_of_states_mass_mₑ": 0.36, "effective_density_of_conduction_states_at_300_K_per_cm3": 5.5e+18, "conduction_bottom_at": "zone-boundary point k = (0, 0, 1.5)", "distance_to_the_next_conduction_band_eV": 0.4, "hole_mass_mₑ": 0.51, "hole_masses_by_direction_mₑ": {"in the ab plane": 0.47, "along c": 0.62}, "hole_density_of_states_mass_mₑ": 2.2, "effective_density_of_valence_states_at_300_K_per_cm3": 8.3e+19, "valence_top_at": "near k = (0.18, −0.06, 1.3)", "distance_to_the_next_valence_band_eV": 0.67}, "ground_state": {"method": "r²SCAN+rVV10", "program": "dft", "energy_above_hull_meV_per_atom": 2, "magnetic_order": "none"}, "run_times": {"this_property": ["r²SCAN+rVV10 single point with band energies, 6 runs (10 atoms, 98 k-points): from 14 s (bands at 36 k-points) to 41 s (bands at 268 k-points) on 16 vCPUs, summing to 2.4 min.", "r²SCAN+rVV10 single point with band energies (10 atoms, 98 k-points, bands at 1 k-point): 27 s on 4 vCPUs (Intel Xeon).", "BoltzTraP2, band interpolation and Boltzmann transport (10 atoms, 3 bands, 801 irreducible k-points): 20 s on 4 vCPUs (AMD EPYC).", "Together these used 41 vCPU-minutes."]}}